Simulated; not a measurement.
{"title": "B dissolved in Pt, between its sites and at its vacancies", "series": ["B in elemental metals, at vacancies", "B in elemental metals, between the sites", "Light impurities in Pt, at vacancies", "Light impurities in Pt, between the sites"], "method": "Plane-wave PAW DFT in VASP 6.6.1, in a neutral periodic cell of the ideal crystal, of fixed size, with no spin–orbit coupling. The supercells have no spin, though PBEsol tested the guest's main structures for a moment. The learned potentials PET-OMat-S 1.0 and PET-MAD-S 1.6 proposed structures and shaped the optimiser's steps, and give none of the values. r²SCAN relaxed them with quicker settings: a coarse 2×2×2 k-mesh, a smearing of 0.2 eV, a cutoff of 400 eV, and softer PAW datasets, some with fewer semicore shells. Those also gave the guest's force constants, by central differences with the host held still. Its final energies are single points at 500 eV, with the recommended or harder datasets, on a 5×5×5 mesh in the coarse mesh's density (Harris's energy), extrapolated from a smearing of 0.1 eV to none. For those each structure was given any symmetry that it had within 0.1 Å, and stretched to those datasets' lattice, which was relaxed at 800 eV. r²SCAN+rVV10, PBEsol and RPBE gave single points at those structures on the coarse mesh, stretched to each one's own lattice (for r²SCAN+rVV10 only to first order, by the pressure), and take r²SCAN's correction for the mesh and its force constants. Each relaxed its own gases and elements.", "search": "Each potential relaxed the guest from starts all over the crystal and within 2.8 Å of each vacancy, and shook the lowest forms. r²SCAN screened the unlike low ones by single points, and relaxed the likeliest. A lower form can be missed, and the guest meets no other defect or guest. Twenty random cases were searched again, harder and from another seed but with the same potentials. They gave no lower interstitial, and one trap that was 0.04 eV lower. ", "definitions": "A solution energy is that of putting one guest atom in the crystal, in the lowest form found, and is positive where that costs energy. It's static unless it has the zero-point energies, of the guest and the gas alone. At a vacancy the guest may take the empty site or lie beside it, and the removed atom joins the host. A binding energy is that gained when an interstitial guest meets a vacancy that is already there. A solubility is the guests per host atom in equilibrium with 1 bar of each named gas, for an ideal gas and guests that don't meet. Above about −2 it only says how far the guest's activity must fall for the solution to be dilute, and any compound that the guest forms with the host would cap it. Values at a temperature count the guest's own harmonic vibrations and its equivalent places, but not the host's vibrations, expansion, melting or changes of phase, which can be worth a decade or two. A relaxation volume is the defect's swelling of the crystal at a fixed shape: the rise in the cell's pressure times its volume, over the bulk modulus for an even scaling of the perfect crystal. A free crystal's can differ much where the crystal is anisotropic or its atoms shift under pressure, and a small one even in sign. The strain energy is roughly what the even swelling would release, and hasn't been taken off.", "known_errors": "The main method was set against measurements of B, C, N or O in metals, few of which are the metals of chips: 4 heats of solution were off by 35% on average (0.32 eV, at worst 0.76, and 1 too high), and their changes between hosts by 29%, with the right sign in 3 of the 3 large ones; 3 heats of solution under −2 eV were off by 3% on average (0.18 eV, at worst 0.25, and 2 too high), and their changes between hosts by 15%, with the right sign in 2 of the 2 large ones; 3 solubilities were off by 1.6 decades on average (at worst 1.6, and 1 too high). That missed our marks for the heats of solution. Any other quantity here is unchecked. In tests, a still finer mesh moved solution and binding energies by up to 0.07 eV (6%) in eight cases, harder datasets at 600 eV by up to 0.04 eV (1%) in six, and a self-consistent density moved five solution energies by up to 0.03 eV (1%). Seventeen metals' vacancies were within 3% of a second program's. The fine mesh's own correction can be 0.6 eV (20 to 60%), so the other methods, which borrow it, aren't wholly independent. The cell's size wasn't tested. Relaxation volumes come from the coarse mesh, and were up to 12% off for five interstitials, and probably about 20% for copper's vacancy, though one doubtful test gave 50%.", "doubts": ["In tests with spin in another program, r²SCAN gave this crystal moments, alone or around a vacancy, which are probably an error of that functional. These runs leave them out."], "host": {"name": "Pt", "structure": "face-centred cubic", "space_group": "Fm-3m (225)", "r²SCAN lattice constants, Å": [3.944, 3.944, 3.944], "r²SCAN bulk modulus, under a uniform stretch with no relaxation, GPa": 271, "supercell": "108 sites, about 12 Å or more from their images"}, "forms": {"as an interstitial": {"solution energy, eV": {"from α-rhombohedral B": {"static": {"r²SCAN": -0.34, "r²SCAN+rVV10": -0.28, "PBEsol": -0.19, "RPBE": -0.43}}, "from B₂H₆, leaving H₂": {"static": {"r²SCAN": -0.21, "r²SCAN+rVV10": -0.24, "PBEsol": -0.14, "RPBE": -0.29}, "with zero-point energies": {"r²SCAN": -0.55, "r²SCAN+rVV10": -0.57, "PBEsol": -0.46, "RPBE": -0.61}}}, "agreement": "r²SCAN, r²SCAN+rVV10, PBEsol and RPBE put the static solution energy from α-rhombohedral B from -0.43 to -0.19 eV, a spread of 71% of r²SCAN's value.", "log₁₀ of the solubility in this form": {"under B₂H₆ and H₂": {"100 °C": {"r²SCAN": 10.7, "r²SCAN+rVV10": 11.1, "PBEsol": 9.6, "RPBE": 11.5}, "400 °C": {"r²SCAN": 8.2, "r²SCAN+rVV10": 8.4, "PBEsol": 7.6, "RPBE": 8.7}, "800 °C": {"r²SCAN": 7.2, "r²SCAN+rVV10": 7.3, "PBEsol": 6.8, "RPBE": 7.5}}}, "r²SCAN's lowest form": {"form": "The guest lies 1.97 Å from the nearest site, which is one of Pt.", "guest's nearest atoms' distances, Å": {"Pt": [2.08, 2.08, 2.08, 2.08, 2.08, 2.08]}, "guest's Bader charge, e": 0.65, "guest's Bader volume, Å³": 4.5, "quanta of the guest's vibrations, meV": [73, 73, 73], "relaxation volume, Å³": 10.0, "strain energy of the fixed cell, eV": 0.05, "atoms around the guest (x y z from it, Å)": "Pt 0.00 -2.08 0.00; Pt -2.08 0.00 0.00; Pt 0.00 0.00 -2.08; Pt 0.00 0.00 2.08; Pt 2.08 0.00 0.00; Pt 0.00 2.08 0.00; Pt -1.99 -1.99 -1.99; Pt -1.99 -1.99 1.99; Pt 1.99 -1.99 -1.99; Pt 1.99 -1.99 1.99; Pt -1.99 1.99 -1.99; Pt -1.99 1.99 1.99; Pt 1.99 1.99 -1.99; Pt 1.99 1.99 1.99"}}, "at a vacancy": {"lone vacancy's formation energy, eV": {"r²SCAN": 0.59, "r²SCAN+rVV10": 0.74, "PBEsol": 0.83, "RPBE": 0.54}, "solution energy, with the making of the vacancy, eV": {"from α-rhombohedral B": {"static": {"r²SCAN": 0.04, "r²SCAN+rVV10": 0.22, "PBEsol": 0.39, "RPBE": -0.02}}, "from B₂H₆, leaving H₂": {"static": {"r²SCAN": 0.17, "r²SCAN+rVV10": 0.25, "PBEsol": 0.45, "RPBE": 0.11}, "with zero-point energies": {"r²SCAN": -0.17, "r²SCAN+rVV10": -0.08, "PBEsol": 0.12, "RPBE": -0.21}}}, "binding energy, eV": {"static": {"r²SCAN": 0.21, "r²SCAN+rVV10": 0.24, "PBEsol": 0.25, "RPBE": 0.13}, "with zero-point energies": {"r²SCAN": 0.21, "r²SCAN+rVV10": 0.25, "PBEsol": 0.25, "RPBE": 0.14}}, "agreement": "r²SCAN, r²SCAN+rVV10, PBEsol and RPBE put the static binding energy from 0.13 to 0.25 eV, a spread of 57% of r²SCAN's value.", "log₁₀ of the vacancies per host atom that would trap half of the guests": {"100 °C": {"r²SCAN": -3.7, "r²SCAN+rVV10": -4.2, "PBEsol": -4.2, "RPBE": -2.7}, "400 °C": {"r²SCAN": -2.4, "r²SCAN+rVV10": -2.7, "PBEsol": -2.8, "RPBE": -1.9}, "800 °C": {"r²SCAN": -1.9, "r²SCAN+rVV10": -2.0, "PBEsol": -2.1, "RPBE": -1.5}}, "log₁₀ of the solubility in this form, with vacancies in equilibrium": {"under B₂H₆ and H₂": {"100 °C": {"r²SCAN": 6.5, "r²SCAN+rVV10": 5.3, "PBEsol": 2.6, "RPBE": 7.0}, "400 °C": {"r²SCAN": 6.3, "r²SCAN+rVV10": 5.6, "PBEsol": 4.1, "RPBE": 6.6}, "800 °C": {"r²SCAN": 6.3, "r²SCAN+rVV10": 5.9, "PBEsol": 4.9, "RPBE": 6.5}}}, "in r²SCAN": {"form": "The guest lies 1.83 Å from the nearest site, which is one of Pt. Site with no atom of its own within 0.7 Å: Pt (1.8 Å from the guest).", "guest's nearest atoms' distances, Å": {"Pt": [2.04, 2.04, 2.04, 2.04, 2.16]}, "guest's Bader charge, e": 0.74, "guest's Bader volume, Å³": 5.8, "quanta of the guest's vibrations, meV": [42, 82, 82], "relaxation volume, Å³": 1.9, "strain energy of the fixed cell, eV": 0.0, "atoms around the guest (x y z from it, Å)": "Pt 2.03 0.00 0.08; Pt -2.03 0.00 0.08; Pt 0.00 2.03 0.08; Pt 0.00 -2.03 0.08; Pt 0.00 0.00 2.16; Pt 1.96 1.96 -1.85; Pt -1.96 1.96 -1.85; Pt 1.96 -1.96 -1.85; Pt -1.96 -1.96 -1.85"}}}, "run_times": ["a perfect crystal, relaxed in r²SCAN in VASP, 4 runs (1 to 12 atoms): 50 to 417 s each on 32 vCPUs (AMD EPYC, Intel Xeon).", "a perfect crystal, relaxed in PBEsol in VASP, 3 runs (1 to 12 atoms): 38 to 209 s each on 32 vCPUs (AMD EPYC, Intel Xeon).", "a perfect crystal, relaxed in RPBE in VASP, 3 runs (1 to 12 atoms): 44 to 324 s each on 32 vCPUs (AMD EPYC).", "a perfect crystal, relaxed in r²SCAN+rVV10 in VASP, 3 runs (1 to 12 atoms): 81 to 400 s each on 32 vCPUs (AMD EPYC, Intel Xeon).", "a reference gas, relaxed in r²SCAN in VASP, with its vibrations, 2 runs (2 to 8 atoms): 197 to 926 s each on 16 vCPUs (AMD EPYC).", "a reference gas, relaxed in PBEsol in VASP, with its vibrations, 2 runs (2 to 8 atoms): 195 to 347 s each on 16 vCPUs (AMD EPYC).", "a reference gas, relaxed in RPBE in VASP, with its vibrations, 2 runs (2 to 8 atoms): 90 to 338 s each on 16 vCPUs (AMD EPYC).", "a reference gas, relaxed in r²SCAN+rVV10 in VASP, with its vibrations, 2 runs (2 to 8 atoms): 550 to 2,376 s each on 16 vCPUs (AMD EPYC).", "single points in r²SCAN and r²SCAN+rVV10 in VASP, with Bader charges by critic2, and r²SCAN's levels on the fine mesh, 5 runs (107 to 109 atoms): 2,286 to 4,334 s each on 32 vCPUs (AMD EPYC, Intel Xeon).", "a PBEsol single point in VASP, on the coarse mesh, 5 runs (107 to 109 atoms): 724 to 1,002 s each on 16 vCPUs (AMD EPYC).", "a RPBE single point in VASP, on the coarse mesh, 5 runs (107 to 109 atoms): 695 to 1,165 s each on 16 vCPUs (AMD EPYC).", "a search for forms and paths with the learned potential PET-OMat-S 1.0, which only proposes structures (109 atoms): 700 s on 8 vCPUs (AMD EPYC).", "a search for forms and paths with the learned potential PET-MAD-S 1.6, which only proposes structures (109 atoms): 1,210 s on 8 vCPUs (AMD EPYC).", "the choice of the next runs, with any further paths from the learned potential PET-OMat-S 1.0, 3 runs: 1 to 2 s each on 4 vCPUs (AMD EPYC, Intel Xeon).", "a r²SCAN single point in VASP, to screen a proposed structure, 8 runs (107 to 109 atoms): 954 to 1,827 s each on 16 vCPUs (AMD EPYC).", "a r²SCAN relaxation in VASP, with the guest's force constants, 2 runs (108 to 109 atoms): 1,520 to 1,713 s each on 32 vCPUs (Intel Xeon).", "a r²SCAN search for a saddle in VASP, with the guest's force constants and a descent to its ends (109 atoms): 3,907 s on 32 vCPUs (AMD EPYC).", "PBEsol single points in VASP, with and without spin, 3 runs (108 to 109 atoms): 1,522 to 1,531 s each on 16 vCPUs (AMD EPYC).", "a search for single sites' forms with the learned potential PET-MAD-S 1.6, which only proposes structures (107 atoms): 310 s on 4 vCPUs (AMD EPYC).", "a search for single sites' forms with the learned potential PET-OMat-S 1.0, which only proposes structures (107 atoms): 157 s on 4 vCPUs (AMD EPYC).", "a r²SCAN relaxation in VASP (107 atoms): 834 s on 32 vCPUs (Intel Xeon).", "a search for the guest's forms at a vacancy with the learned potential PET-OMat-S 1.0, which only proposes structures (108 atoms): 165 s on 8 vCPUs (AMD EPYC).", "a search for the guest's forms at a vacancy with the learned potential PET-MAD-S 1.6, which only proposes structures (108 atoms): 509 s on 8 vCPUs (AMD EPYC)."]}